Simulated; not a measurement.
{"formula": "FrCr5Se8", "space_group": "C2/m", "property": "effective masses", "method": {"name": "r²SCAN without spin–orbit coupling or phonons, as the bare bands' conductivity masses, averaged over each edge's carriers at 300 K", "program": "The DFT code and BoltzTraP2 26.3.1", "known_error": "We have no test on magnets, whose masses depend strongly on the functional."}, "notes": ["A carrier's mass is the harmonic mean over directions.", "The distance to the next band is the least at one k-point, among the states within 0.1 eV of the edge.", "A density-of-states mass is that of one band with both spins which would hold as many carriers.", "Spin–orbit coupling on its heavy atoms can change the masses markedly.", "The moments are held in their order, which a real crystal may have lost at 300 K. Another order, even of nearly the same energy, can halve or double a heavy mass.", "Coordinates of k are in the reciprocal axes of the conventional cell.", "The remaining notes are on the crystal's structure and ground state.", "Nearly all the compounds of Fr from which the hull is built are copies of like elements' compounds, so a missing competing phase is likelier than usual.", "r²SCAN can choose the wrong magnetic order, or give one to a crystal that really has none."], "caution": "Some of these results are doubtful; see the notes after them.", "structure": {"cell": {"a": 19.078, "b": 3.703, "c": 9.276, "beta": 104.78}, "sites": [["Fr", "2a", 0, 0, 0], ["Cr", "2d", 0, 0.5, 0.5], ["Cr", "4i", 0.16, 0, 0.4827], ["Cr", "4i", 0.2051, 0, 0.8341], ["Se", "4i", 0.0758, 0, 0.6512], ["Se", "4i", 0.2606, 0, 0.3419], ["Se", "4i", 0.3273, 0, 0.013], ["Se", "4i", 0.4114, 0, 0.6627]], "relaxed_in": "r²SCAN", "starting_structure": "a guess, made by putting other elements into another crystal's structure, with its cell estimated from like compounds, by learned potentials and a fit to DFT's volumes"}, "values": {"electron_mass_mₑ": 1.3, "electron_masses_by_direction_mₑ": {"at 20° from [101]": 0.7, "along b": 1.4, "at 19° from [10−1]": 6.3}, "electron_density_of_states_mass_mₑ": 1.7, "effective_density_of_conduction_states_at_300_K_per_cm3": 5.5e+19, "conduction_bottom_at": "near k = (0.02, 0.39, −0.5)", "distance_to_the_next_conduction_band_of_its_spin_eV": 0.2, "distance_to_the_conduction_bottom_of_the_other_spin_eV": 0.82, "hole_mass_mₑ": 1.6, "hole_masses_by_direction_mₑ": {"at 11° from [10−1]": 0.7, "along b": 2.5, "at 28° from [101]": 9.1}, "hole_density_of_states_mass_mₑ": 2.4, "effective_density_of_valence_states_at_300_K_per_cm3": 9.1e+19, "valence_top_at": "near k = (0.37, 0, 0.19)", "distance_to_the_next_valence_band_of_its_spin_eV": 0.01, "distance_to_the_valence_top_of_the_other_spin_eV": 0.25}, "ground_state": {"method": "r²SCAN", "program": "dft", "energy_above_hull_meV_per_atom": 0, "magnetic_order": "ferromagnetic", "kind_of_order_is_decided_in_this_method": false}, "notes_on_the_results": {"notes": ["HSE06 puts the valence top at Γ, so the holes' masses may differ from these.", "The gap of these bands, 0.51 eV, is well under HSE06's, 0.89, but HSE06 can overstate the gaps of such compounds, so either may be the nearer.", "The real crystal may be a metal, without these band edges.", "The remaining notes are on the crystal's structure and ground state.", "The magnetic order is undecided, since the lowest states are too close to rank with confidence.", "The gap depends on the order: in r²SCAN and on the same k-points, another state, with opposed spins and no net moment, has a gap that is 0.45 eV wider.", "Without a U, the gap in r²SCAN of a compound with moments on an open d shell can be several times too narrow."]}, "run_times": {"this_property": ["r²SCAN single point with band energies, 7 runs (14 atoms, 150 k-points, spin-polarised): from 52 s (bands at 60 k-points) to 11 min (bands at 320 k-points) on 16 vCPUs (Intel Xeon), summing to 23 min.", "BoltzTraP2, band interpolation and Boltzmann transport (14 atoms, 10 bands, 721 irreducible k-points): 26 s on 4 vCPUs (Intel Xeon).", "Together these used 6.2 vCPU-hours."]}}